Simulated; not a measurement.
{"material": "P6₃/mmc SrIn₂P₂(0001) on F-43m BAs(111)B", "family": "junctions of semiconductors and insulators", "design": {"substrate": "BAs", "film": "SrIn2P2", "fit": 1}, "method": "One abrupt interface between two stoichiometric slabs in vacuum, at 0 K, with the film strained to the substrate. Indices are on the axes of each space group's standard setting. Each crystal was relaxed beforehand in r²SCAN+rVV10 in VASP. The learned potential PET-MAD ranked its faces and endings, and with D3 chose the arrangement, and but for magnetic metals and some other magnets set the film's thinning and inner displacements and each slab's far face, which DFT holds as they are. r²SCAN+rVV10 in our DFT code (PAW, 480 eV, dipole correction) relaxed up to 6 Å on each side of the interface, and the same atoms of each slab alone, for up to three pairs of endings. The values are those of the pair with the highest work of separation less the cost of its two cuts, which is the potential's less what the bare slabs gain in DFT. Band edges are those of the unstrained bulk crystals in HSE06, plus any spin–orbit shift from r²SCAN in VASP, lined up by the atoms' potentials in each slab's middle, and followed to the interface along any field there.", "check_against_measurements": {"summary": "The valence offsets were compared with published measurements on 103 pairs, whatever face was measured, and the conduction offsets on 40, many of them derived from measured gaps. They were 0.91 and 0.93 eV off (root mean square). Half of the valence offsets were within 0.38 eV, but 19 missed by over 1 eV, and the worst by 3.9 eV. Sorted afterwards, those with a face that is said to be made neutral by a partly filled plane, or with a warning of a field, did no better than predicting no change, and those with a gap of over 6 eV were about 1.2 eV off. The work and the dipole are unchecked. About a fifth of the library was added after this comparison: most of its magnets, ordered alloys and semimetals, every crystal of over 24 atoms, and those with Pr, Nd or a noble gas.", "properties": {"valence offset": {"bar": "missed, with a mean error in a change of 0.92 eV, against a bar of 0.35 and 1.76 for predicting no change", "least_change_taken_as_resolved": "0.95 eV"}, "conduction offset": {"bar": "missed, with a mean error in a change of 0.70 eV, against a bar of 0.35 and 1.42 for predicting no change", "least_change_taken_as_resolved": "0.95 eV"}}}, "known_limit": "Our DFT code often warns that a k-mesh, which is shifted off Γ, lacks the crystal's symmetry. For 107 bulk crystals with that warning, the HSE06 gaps were within 0.1 eV of VASP's. Its effect on the slabs is untested.", "warnings": ["Nothing tests how far the two crystals would react in time, or whether this interface could be grown. Other faces, endings or oxygen contents can give very different values."], "caution": "Some of these results are doubtful; see the notes after them.", "substrate": {"formula": "BAs", "space_group": "F-43m", "lattice_lengths_A": [4.78, 4.78, 4.78], "face": "(111)B", "cells_in_the_ending": 4, "outer_planes_before_relaxing": "B, As₄ at 2.1 Å, B₄ at 2.8 Å", "on_the_relaxed_bare_face": "each element's outermost atom lies at a depth of 0.0 Å for B and 0.5 Å for As", "hse06_gap_eV": 1.75, "r2scan_rvv10_gap_without_spin_orbit_coupling_eV": 1.34, "spin_orbit_coupling_included": true, "bare_ionisation_energy_eV": 5.32, "bare_electron_affinity_eV": 3.56}, "film": {"formula": "SrIn2P2", "space_group": "P6_3/mmc", "lattice_lengths_A": [4.108, 4.108, 17.88], "face": "(0001)", "cells_in_the_ending": 1, "outer_planes_before_relaxing": "In, P at 1.1 Å", "on_the_relaxed_bare_face": "each element's outermost atom lies at a depth of 0.0 Å for In, 1.8 Å for P and 3.9 Å for Sr", "note": "The lattice lengths are the unstrained crystal's, and the bare levels the strained film's.", "hse06_gap_eV": 1.0, "r2scan_rvv10_gap_without_spin_orbit_coupling_eV": 0.78, "spin_orbit_coupling_included": true, "bare_ionisation_energy_eV": 4.44, "bare_electron_affinity_eV": 3.44}, "fit": "3 cells of SrIn₂P₂(0001) on 4 of BAs(111)B, with [01-10] along [10-1], in 39.6 Å² and 109 atoms; the film is strained by −5.0% and −5.0% in the plane and +3.2% along its normal", "values": {"valence_offset_eV": 0.2, "conduction_offset_eV": -0.55, "work_of_separation_J_per_m2": 1.93, "shortest_distance_across_A": 1.92, "interface_dipole_eV": -0.68, "alignment": "straddling (type I), with the lower conduction edge in SrIn₂P₂ and the higher valence edge in SrIn₂P₂"}, "standard_errors": {"work_of_separation_J_per_m2": 0.1, "valence_offset_eV": 0.13, "conduction_offset_eV": 0.13, "interface_dipole_eV": 0.24, "shortest_distance_across_A": 0.38}, "definitions": {"valence_offset_eV": "The film's valence edge less the substrate's.", "conduction_offset_eV": "The film's conduction edge less the substrate's.", "work_of_separation_J_per_m2": "The energy to part the interface into two relaxed slabs, with the film still strained.", "shortest_distance_across_A": "The shortest distance between an atom of the substrate and one of the film.", "interface_dipole_eV": "How far joining raises the film's levels against the substrate's, from where a common vacuum level puts them.", "standard_errors": "Rough allowances for tied endings, a field in a slab, charge in r²SCAN's bands or a semimetal's gap on the k-mesh. They aren't statistical, and leave out the method's own error."}, "search": ["the learned potential PET-MAD, with D3's dispersion, relaxed 32 placings of 2 pairs of endings, and has a work of separation of 2.00 J/m² for this one", "BAs(111)B is made neutral by a partly filled outer plane, and ends, before relaxing and in 4 cells of its face, in B, As₄ at 2.1 Å, B₄ at 2.8 Å", "SrIn₂P₂ ends, before relaxing and in one cell of its face, in In, P at 1.1 Å"], "other_endings": ["in the same DFT with BAs ending in As₃, B₄ at 0.7 Å, As₄ at 2.8 Å, which ranks 0.09 J/m² behind: valence offset +0.42 eV, conduction offset −0.33 eV, dipole −1.13 eV and work of separation 1.74 J/m², with a bare ionisation energy of 6.00 eV for BAs and In–As nearest across (its joined cell's furthest atom, of B, moved 0.89 Å; less sure, for a field in a slab, next to no gap in the joined cell and states deep in a bare slab's gap)", "another pair of endings ties with the first, in this ranking or in the potential's alone, so its values could have come first"], "bonding": "shortest distance across 1.92 Å (P–B, the film's atom first); contacts within 1.17 times their covalent radii and 0.7 Å of both atoms' shortest: P–B 2.5 per nm² at 1.92 Å, In–B 5.1 per nm² at 2.31–2.32 Å, In–As 7.6 per nm² at 2.68–2.70 Å", "structure": {"cell_A": [[6.761, 0.0, 0.0], [-3.38, 5.855, 0.0], [0.0, 0.0, 60.48]], "symbols": "B B B As As As As B B B B As As As As B B B B As As As As B B B B As As As As B B B B As As As As B B B B As As As As B B B B As As As As B B B B As As As As B In P Sr P In In P Sr P In In P Sr P In In P Sr P In In P Sr P In In P Sr P In In P Sr P In In P Sr P In In P Sr P In", "substrate_atoms": 64, "positions_from_the_learned_potential_A": [[0.07, 3.87, 6.66], [1.69, 1.06, 6.66], [3.32, 3.87, 6.66], [3.5, 1.89, 6.8], [1.69, 5.02, 6.8], [-0.11, 1.89, 6.8], [-1.69, 4.88, 6.86], [1.69, 4.89, 8.95], [3.39, 1.95, 8.95], [-1.69, 4.88, 9.0], [-0.0, 1.95, 8.95], [-1.69, 2.93, 9.65], [-0.0, 0.0, 9.65], [1.69, 2.93, 9.64], [3.39, 0.0, 9.65], [0.0, 0.0, 11.71], [-1.69, 2.93, 11.71], [3.38, -0.0, 11.71], [1.69, 2.93, 11.71], [0.0, 3.9, 12.4], [1.69, 0.98, 12.4], [3.38, 3.9, 12.4], [5.07, 0.98, 12.4], [1.69, 0.98, 14.47], [0.0, 3.9, 14.47], [5.07, 0.98, 14.47], [3.38, 3.9, 14.47], [1.69, 4.88, 15.16], [3.38, 1.95, 15.16], [-1.69, 4.88, 15.16], [0.0, 1.95, 15.16], [3.38, 1.95, 17.23], [1.69, 4.88, 17.23], [0.0, 1.95, 17.23], [-1.69, 4.88, 17.23], [0.0, 0.0, 17.92], [-1.69, 2.93, 17.92], [3.38, -0.0, 17.92], [1.69, 2.93, 17.92], [-1.69, 2.93, 19.99], [-0.0, 0.0, 19.99], [1.69, 2.93, 19.99], [3.38, -0.0, 19.99], [1.69, 0.98, 20.68], [0.0, 3.9, 20.68], [5.07, 0.98, 20.68], [3.38, 3.9, 20.68], [-0.01, 3.9, 22.74], [1.69, 0.97, 22.75], [3.37, 3.9, 22.74], [5.07, 0.97, 22.75], [3.38, 1.96, 23.44], [1.68, 4.87, 23.42], [0.0, 1.95, 23.42], [-1.7, 4.87, 23.43], [1.68, 4.88, 25.47], [3.37, 1.94, 25.51], [-1.7, 4.88, 25.5], [-0.0, 1.94, 25.49], [-1.67, 2.93, 26.2], [6.74, 0.0, 26.17], [1.67, 2.93, 26.22], [-0.01, 5.84, 26.18], [1.98, 2.93, 28.25], [4.75, 0.99, 53.82], [2.49, 4.89, 52.54], [0.24, 0.99, 50.57], [4.74, 0.99, 48.51], [2.49, 4.89, 47.29], [2.49, 4.89, 44.52], [4.74, 0.98, 43.31], [0.24, 0.99, 41.29], [2.49, 4.89, 39.28], [4.74, 0.99, 38.06], [4.74, 0.99, 35.29], [2.49, 4.89, 34.08], [0.24, 0.99, 32.1], [4.81, 0.88, 30.1], [2.75, 5.07, 28.66], [1.37, 2.94, 53.82], [2.49, 0.99, 52.54], [3.62, 2.94, 50.57], [1.36, 2.94, 48.51], [2.49, 0.99, 47.29], [2.49, 0.98, 44.52], [1.36, 2.93, 43.31], [3.62, 2.94, 41.29], [2.49, 0.99, 39.28], [1.36, 2.94, 38.06], [1.36, 2.94, 35.29], [2.49, 0.99, 34.08], [3.59, 2.94, 31.99], [1.15, 2.95, 30.0], [2.73, 0.79, 28.67], [-2.01, 4.89, 53.82], [-0.89, 2.94, 52.54], [0.24, 4.89, 50.57], [-2.02, 4.89, 48.51], [-0.89, 2.94, 47.29], [-0.89, 2.93, 44.52], [-2.02, 4.89, 43.31], [0.24, 4.89, 41.29], [-0.89, 2.94, 39.28], [-2.02, 4.89, 38.06], [-2.02, 4.89, 35.29], [-0.89, 2.94, 34.08], [0.24, 4.89, 32.11], [-1.96, 4.98, 30.11], [-1.18, 2.94, 28.83]], "relaxed_positions_A": [[0.07, 3.87, 6.66], [1.69, 1.06, 6.66], [3.32, 3.87, 6.66], [3.5, 1.89, 6.8], [1.69, 5.02, 6.8], [-0.11, 1.89, 6.8], [-1.69, 4.88, 6.86], [1.69, 4.89, 8.95], [3.39, 1.95, 8.95], [-1.69, 4.88, 9.0], [-0.0, 1.95, 8.95], [-1.69, 2.93, 9.65], [-0.0, 0.0, 9.65], [1.69, 2.93, 9.64], [3.39, 0.0, 9.65], [0.0, 0.0, 11.71], [-1.69, 2.93, 11.71], [3.38, 0.0, 11.71], [1.69, 2.93, 11.71], [0.0, 3.9, 12.4], [1.69, 0.98, 12.4], [3.38, 3.9, 12.4], [5.07, 0.98, 12.4], [1.69, 0.98, 14.47], [0.0, 3.9, 14.47], [5.07, 0.98, 14.47], [3.38, 3.9, 14.47], [1.69, 4.88, 15.16], [3.38, 1.95, 15.16], [-1.69, 4.88, 15.16], [0.0, 1.95, 15.16], [3.38, 1.95, 17.23], [1.69, 4.88, 17.23], [0.0, 1.95, 17.23], [-1.69, 4.88, 17.23], [0.0, 0.0, 17.92], [-1.69, 2.93, 17.92], [3.38, 0.0, 17.92], [1.69, 2.93, 17.92], [-1.69, 2.93, 19.99], [0.0, 0.0, 19.99], [1.69, 2.93, 19.99], [3.38, 0.0, 19.99], [1.69, 0.98, 20.68], [0.0, 3.9, 20.68], [5.07, 0.98, 20.68], [3.38, 3.9, 20.68], [-0.0, 3.9, 22.74], [1.69, 0.97, 22.75], [3.38, 3.9, 22.74], [5.07, 0.98, 22.75], [3.38, 1.96, 23.45], [1.68, 4.88, 23.42], [0.0, 1.95, 23.43], [-1.69, 4.87, 23.43], [1.69, 4.87, 25.48], [3.37, 1.94, 25.52], [-1.69, 4.87, 25.5], [-0.01, 1.95, 25.5], [-1.67, 2.92, 26.21], [6.75, -0.0, 26.18], [1.67, 2.93, 26.22], [-0.01, 5.84, 26.19], [1.97, 2.92, 28.27], [4.74, 0.98, 53.82], [2.49, 4.89, 52.53], [0.24, 0.98, 50.56], [4.74, 0.98, 48.5], [2.49, 4.89, 47.29], [2.49, 4.88, 44.51], [4.74, 0.98, 43.3], [0.24, 0.98, 41.29], [2.49, 4.88, 39.27], [4.74, 0.98, 38.06], [4.74, 0.98, 35.28], [2.49, 4.89, 34.07], [0.24, 0.98, 32.12], [4.81, 0.88, 30.12], [2.75, 5.07, 28.68], [1.36, 2.94, 53.82], [2.49, 0.98, 52.53], [3.62, 2.94, 50.56], [1.36, 2.93, 48.5], [2.49, 0.98, 47.29], [2.49, 0.98, 44.51], [1.36, 2.93, 43.3], [3.62, 2.93, 41.29], [2.49, 0.98, 39.27], [1.36, 2.93, 38.06], [1.36, 2.93, 35.28], [2.49, 0.98, 34.07], [3.59, 2.93, 32.01], [1.15, 2.95, 30.01], [2.74, 0.79, 28.68], [-2.02, 4.89, 53.82], [-0.89, 2.93, 52.53], [0.24, 4.89, 50.56], [-2.02, 4.89, 48.5], [-0.89, 2.93, 47.29], [-0.89, 2.93, 44.51], [-2.02, 4.88, 43.3], [0.24, 4.88, 41.29], [-0.89, 2.93, 39.27], [-2.02, 4.88, 38.06], [-2.02, 4.89, 35.28], [-0.89, 2.94, 34.07], [0.24, 4.89, 32.13], [-1.96, 4.98, 30.12], [-1.17, 2.93, 28.85]], "largest_force_eV_per_A": 0.037}, "notes_on_the_results": {"warnings": ["The slab of BAs carries a field, by which its levels are put 0.35 eV higher at the interface than in its middle. The values are less sure for that.", "Alone, the slab of BAs has states deep in its gap, as a face that isn't fully reconstructed does. Its bare levels, the dipole and the work may therefore be far from a real surface's, and so may the line-up where the crystals hardly bond.", "The slab of SrIn₂P₂ carries a field, by which its levels are put 0.32 eV lower at the interface than in its middle. The values are less sure for that.", "Alone, the slab of SrIn₂P₂ has states deep in its gap, as a face that isn't fully reconstructed does. Its bare levels, the dipole and the work may therefore be far from a real surface's, and so may the line-up where the crystals hardly bond.", "The joined cell has next to no gap in r²SCAN, so the offsets depend on how the states there are filled.", "Alone, the slab of BAs has rearranged, moving an atom of B by 2.3 Å. Its bare levels are that slab's, and the work is measured against it."]}, "run_times": ["structure search with the learned potential PET-MAD and D3 (109 atoms): 289 s on 16 vCPUs (AMD EPYC).", "r²SCAN+rVV10 potentials and edges of a bulk crystal in our DFT code, 2 runs (2 to 10 atoms): 4 to 7 s each on 16 vCPUs (AMD EPYC, Intel Xeon).", "HSE06 band edges of a bulk crystal in our DFT code, 2 runs (2 to 10 atoms): 7 to 8 s each on 16 vCPUs (AMD EPYC, Intel Xeon).", "r²SCAN+rVV10 relaxation of a slab in our DFT code, 5 runs (45 to 109 atoms): 74 to 1,012 s each on 16 vCPUs (AMD EPYC, Intel Xeon).", "r²SCAN+rVV10 single point of a slab in our DFT code, 5 runs (45 to 109 atoms): 39 to 224 s each on 16 vCPUs (AMD EPYC, Intel Xeon)."]}